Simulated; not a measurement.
{"series": "Diffusion of Pb along the Σ3 (111)[1-10] symmetric tilt boundary of metals", "what_changes": "the host", "about": "These values are gathered from the members' own records, and the series may have further members that aren't given here. A pair of members is compared in the methods that have both. The methods disagree on it if two put it in opposite orders, each by more than any stated margin, and it's otherwise too close to tell if one is within that margin. Signs are counted likewise. A percentage is null where the mean size is within the margin. Agreement between methods doesn't show that they're right.", "quantities": [{"quantity": "activation energy in the easiest direction, in eV", "methods_and_checks": ["r²SCAN forms and saddles in the DFT code, from a learned potential's search, with the other methods as single points on those structures, scaled to their own lattices. They're at 0 K, with one defect in a small periodic cell. Each activation energy counts from the lowest state in its own cell, so a boundary that binds the mover can have a higher one than the crystal and still carry more. H, B, C, N and O were made to travel only as interstitials. This sort missed its lab check, of activation energies in metals. Differences between guests in one metal were off by 0.41 eV, or 148% of their measured size. Differences between metals' self-diffusion were off by 0.50 eV, or 54% of their measured size. Most guests' measurements are of the triple product, which includes segregation, and were compared with the route's top over the guest in the perfect crystal. The median of three of our higher-energy boundaries stood for a polycrystal. Each was taken in its easiest direction, though a real polycrystal needs the harder ones too."], "members": [{"member": "Cu (fcc)", "r²SCAN": 1.48, "PBEsol": 1.59, "RPBE": 1.27}, {"member": "Mo (bcc)", "note": "For Pb in place of Mo, with one Mo vacancy, at the boundary: its highest hop along [1-10] moves 5 atoms at once, by 7.2 Å in all, in a cell only 8.9 Å wide, so its barrier may depend on that width. ", "r²SCAN": 2.29, "PBEsol": 2.09, "RPBE": 2.08}], "agreement": {"margin": 0.05, "all methods": {"on_each_member's_sign": {"agree": 2, "disagree": 0}, "on_each_pair's_order": {"agree": 1, "disagree": 0}}, "PBEsol against r²SCAN": {"on_each_member's_sign": {"agree": 2, "disagree": 0}, "on_each_pair's_order": {"agree": 1, "disagree": 0}, "mean_difference": -0.045, "mean_absolute_difference_as_percent_of_the_mean_size": 8.2, "mean_absolute_difference_in_changes_between_members_as_percent_of_their_mean_size": 38.3}, "RPBE against r²SCAN": {"on_each_member's_sign": {"agree": 2, "disagree": 0}, "on_each_pair's_order": {"agree": 1, "disagree": 0}, "mean_difference": -0.21, "mean_absolute_difference_as_percent_of_the_mean_size": 11.1, "mean_absolute_difference_in_changes_between_members_as_percent_of_their_mean_size": 0.0}}}, {"quantity": "segregation energy of the lowest state, in eV (negative where it's bound)", "methods_and_checks": ["r²SCAN forms and saddles in the DFT code, from a learned potential's search, with the other methods as single points on those structures, scaled to their own lattices. They're at 0 K, with one defect in a small periodic cell. Each activation energy counts from the lowest state in its own cell, so a boundary that binds the mover can have a higher one than the crystal and still carry more. H, B, C, N and O were made to travel only as interstitials. This sort missed its lab check, of activation energies in metals. Differences between guests in one metal were off by 0.41 eV, or 148% of their measured size. Differences between metals' self-diffusion were off by 0.50 eV, or 54% of their measured size. Most guests' measurements are of the triple product, which includes segregation, and were compared with the route's top over the guest in the perfect crystal. The median of three of our higher-energy boundaries stood for a polycrystal. Each was taken in its easiest direction, though a real polycrystal needs the harder ones too."], "members": [{"member": "Cu (fcc)", "r²SCAN": 0.03, "PBEsol": 0.03, "RPBE": 0.03}, {"member": "Mo (bcc)", "note": "For Pb in place of Mo, with one Mo vacancy, at the boundary: its highest hop along [1-10] moves 5 atoms at once, by 7.2 Å in all, in a cell only 8.9 Å wide, so its barrier may depend on that width. ", "r²SCAN": -1.62, "PBEsol": -1.46, "RPBE": -1.51}], "agreement": {"margin": 0.05, "all methods": {"on_each_member's_sign": {"agree": 1, "disagree": 0, "too_close_to_tell": 1}, "on_each_pair's_order": {"agree": 1, "disagree": 0}}, "PBEsol against r²SCAN": {"on_each_member's_sign": {"agree": 1, "disagree": 0, "too_close_to_tell": 1}, "on_each_pair's_order": {"agree": 1, "disagree": 0}, "mean_difference": 0.08, "mean_absolute_difference_as_percent_of_the_mean_size": 9.7, "mean_absolute_difference_in_changes_between_members_as_percent_of_their_mean_size": 9.7}, "RPBE against r²SCAN": {"on_each_member's_sign": {"agree": 1, "disagree": 0, "too_close_to_tell": 1}, "on_each_pair's_order": {"agree": 1, "disagree": 0}, "mean_difference": 0.055, "mean_absolute_difference_as_percent_of_the_mean_size": 6.7, "mean_absolute_difference_in_changes_between_members_as_percent_of_their_mean_size": 6.7}}}, {"quantity": "activation energy in the easiest direction less the perfect crystal's, in eV", "methods_and_checks": ["r²SCAN forms and saddles in the DFT code, from a learned potential's search, with the other methods as single points on those structures, scaled to their own lattices. They're at 0 K, with one defect in a small periodic cell. Each activation energy counts from the lowest state in its own cell, so a boundary that binds the mover can have a higher one than the crystal and still carry more. H, B, C, N and O were made to travel only as interstitials. This sort missed its lab check, of activation energies in metals. Differences between guests in one metal were off by 0.41 eV, or 148% of their measured size. Differences between metals' self-diffusion were off by 0.50 eV, or 54% of their measured size. Most guests' measurements are of the triple product, which includes segregation, and were compared with the route's top over the guest in the perfect crystal. The median of three of our higher-energy boundaries stood for a polycrystal. Each was taken in its easiest direction, though a real polycrystal needs the harder ones too."], "members": [{"member": "Cu (fcc)", "r²SCAN": -0.04, "PBEsol": -0.03, "RPBE": -0.05}, {"member": "Mo (bcc)", "note": "For Pb in place of Mo, with one Mo vacancy, at the boundary: its highest hop along [1-10] moves 5 atoms at once, by 7.2 Å in all, in a cell only 8.9 Å wide, so its barrier may depend on that width. ", "r²SCAN": -1.66, "PBEsol": -1.71, "RPBE": -1.45}], "agreement": {"margin": 0.05, "all methods": {"on_each_member's_sign": {"agree": 1, "disagree": 0, "too_close_to_tell": 1}, "on_each_pair's_order": {"agree": 1, "disagree": 0}}, "PBEsol against r²SCAN": {"on_each_member's_sign": {"agree": 1, "disagree": 0, "too_close_to_tell": 1}, "on_each_pair's_order": {"agree": 1, "disagree": 0}, "mean_difference": -0.02, "mean_absolute_difference_as_percent_of_the_mean_size": 3.5, "mean_absolute_difference_in_changes_between_members_as_percent_of_their_mean_size": 3.7}, "RPBE against r²SCAN": {"on_each_member's_sign": {"agree": 1, "disagree": 0, "too_close_to_tell": 1}, "on_each_pair's_order": {"agree": 1, "disagree": 0}, "mean_difference": 0.1, "mean_absolute_difference_as_percent_of_the_mean_size": 12.9, "mean_absolute_difference_in_changes_between_members_as_percent_of_their_mean_size": 13.6}}}, {"quantity": "activation energy of that mover's dilute flux in the easiest direction less the perfect crystal's, in eV (with the segregation energy counted)", "methods_and_checks": ["r²SCAN forms and saddles in the DFT code, from a learned potential's search, with the other methods as single points on those structures, scaled to their own lattices. They're at 0 K, with one defect in a small periodic cell. Each activation energy counts from the lowest state in its own cell, so a boundary that binds the mover can have a higher one than the crystal and still carry more. H, B, C, N and O were made to travel only as interstitials. This sort missed its lab check, of activation energies in metals. Differences between guests in one metal were off by 0.41 eV, or 148% of their measured size. Differences between metals' self-diffusion were off by 0.50 eV, or 54% of their measured size. Most guests' measurements are of the triple product, which includes segregation, and were compared with the route's top over the guest in the perfect crystal. The median of three of our higher-energy boundaries stood for a polycrystal. Each was taken in its easiest direction, though a real polycrystal needs the harder ones too."], "members": [{"member": "Cu (fcc)"}, {"member": "Mo (bcc)", "note": "For Pb in place of Mo, with one Mo vacancy, at the boundary: its highest hop along [1-10] moves 5 atoms at once, by 7.2 Å in all, in a cell only 8.9 Å wide, so its barrier may depend on that width. ", "r²SCAN": -3.29, "PBEsol": -3.17, "RPBE": -2.95}]}]}